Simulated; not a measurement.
{"formula": "Hf3Ti2Ir3", "space_group": "P6_3/mcm", "property": "Bader charges", "method": {"name": "r²SCAN, with Bader's analysis of the density", "program": "our DFT code", "known_error": "In our tests on over 100 crystals, our DFT code's and VASP's mean charges of an element differed by 0.01 e in the median, and by about 0.3 e at most, in perchlorates, where our DFT code's match a calculation with all the electrons."}, "notes": ["A Bader charge is not an oxidation state: in a salt it's usually smaller, and in an alloy it also counts how the atoms share the space.", "Our own script averages the atoms' charges, and gives any maximum of the density on a bond between two like atoms of a non-metal or metalloid to those atoms.", "Electrons between the atoms, as in an electride, count as an atom's unless the density has a maximum there.", "The values leave out spin–orbit coupling."], "caution": "The crystal's structure or ground state is in some doubt; see the notes after the results.", "structure": {"cell": {"a": 7.85, "c": 5.236}, "sites": [["Hf", "6g", 0.2445, 0, 0.25], ["Ti", "4d", "1/3", "2/3", 0], ["Ir", "6g", 0.5963, 0, 0.25]], "relaxed_in": "r²SCAN", "starting_structure": "a guess, made by putting other elements into another crystal's structure, and relaxing or resizing it with learned potentials"}, "values": {"mean_charges_e": {"Hf": 1.43, "Ti": 1.34, "Ir": -2.32}, "mean_basin_volumes_Å3": {"Hf": 15.1, "Ti": 9.8, "Ir": 24.9}}, "ground_state": {"method": "r²SCAN", "program": "our DFT code", "energy_above_hull_meV_per_atom": 0, "magnetic_order": "antiferromagnetic", "kind_of_order_is_decided_in_this_method": false}, "notes_on_the_results": {"notes": ["The remaining notes are on the crystal's structure and ground state.", "The magnetic order is undecided, since the lowest states are too close to rank with confidence. DFT often gives a metal weak moments that the real one lacks, so this one's may not be real."]}, "run_times": {"this_property": ["Our DFT code, r²SCAN single point with Bader charges (16 atoms, 490 k-points, spin-polarised): 2.1 min on 16 vCPUs (AMD EPYC)."]}}